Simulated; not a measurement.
{"series": "Pairs of F on a site of C with a defect on a site of Si in 4H-SiC, at the charge -1", "what_changes": "the partner", "about": "These values are gathered from the members' own records, and the series may have further members that aren't given here. A pair of members is compared in the methods that have both. The methods disagree on it if two put it in opposite orders, each by more than any stated margin, and it's otherwise too close to tell if one is within that margin. Signs are counted likewise. A percentage is null where the mean size is within the margin. Agreement between methods doesn't show that they're right.", "quantities": [{"quantity": "the relaxation volume with the Fermi level tied to the valence band's edge, in Å³", "methods_and_checks": ["Plane-wave PAW DFT, from supercells' stresses, with each method on its own lattice. Against measurements, and as a share of their mean size, HSE06 missed the volumes of 12 dopants in Si, Ge, GaAs and diamond by 20% on average, the pressure shifts of 16 levels in Si, Ge, GaAs and InP by 19%, and the traceless dipoles of 6 defects in Si and diamond by 26%, with every clear sign right. Most of those levels' shifts are largely the band's own. No other host was checked, and so no oxide or nitride."], "members": [{"member": "Be on a site of Si", "HSE06": 2.2, "DD-r²SCAN": 2.3, "r²SCAN": 2.4}, {"member": "Mg on a site of Si", "HSE06": 10.3, "DD-r²SCAN": 10.4, "r²SCAN": 10.5}, {"member": "a vacancy of Si", "HSE06": 4.4, "DD-r²SCAN": 4.3, "r²SCAN": 4.3}, {"member": "vanadium on a site of Si", "HSE06": 9.8, "DD-r²SCAN": 10.1, "r²SCAN": 9.9}], "agreement": {"margin": 0.7, "all methods": {"on_each_member's_sign": {"agree": 4, "disagree": 0}, "on_each_pair's_order": {"agree": 5, "disagree": 0, "too_close_to_tell": 1}}, "DD-r²SCAN against HSE06": {"on_each_member's_sign": {"agree": 4, "disagree": 0}, "on_each_pair's_order": {"agree": 5, "disagree": 0, "too_close_to_tell": 1}, "mean_difference": 0.1, "mean_absolute_difference_as_percent_of_the_mean_size": 2.2, "mean_absolute_difference_in_changes_between_members_as_percent_of_their_mean_size": 4.0}, "r²SCAN against HSE06": {"on_each_member's_sign": {"agree": 4, "disagree": 0}, "on_each_pair's_order": {"agree": 5, "disagree": 0, "too_close_to_tell": 1}, "mean_difference": 0.1, "mean_absolute_difference_as_percent_of_the_mean_size": 2.2, "mean_absolute_difference_in_changes_between_members_as_percent_of_their_mean_size": 3.4}}}]}